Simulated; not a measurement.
{"formula": "Ti5Sn3P", "space_group": "P6_3/mcm", "property": "Bader charges", "method": {"name": "r²SCAN, with Bader's analysis of the density", "program": "our DFT code", "known_error": "In our tests on over 100 crystals, our DFT code's and VASP's mean charges of an element differed by 0.01 e in the median, and by about 0.3 e at most, in perchlorates, where our DFT code's match a calculation with all the electrons."}, "notes": ["Sites are numbered by element in the order of the structure's list, and are given only where an element's atoms differ by 0.05 e or more.", "A Bader charge is not an oxidation state: in a salt it's usually smaller, and in an alloy it also counts how the atoms share the space.", "Our own script averages the atoms' charges, and gives any maximum of the density on a bond between two like atoms of a non-metal or metalloid to those atoms.", "Electrons between the atoms, as in an electride, count as an atom's unless the density has a maximum there.", "The values leave out spin–orbit coupling."], "values": {"mean_charges_e": {"Ti": 1.15, "Sn": -1.41, "P": -1.52}, "charges_of_unlike_sites_e": {"Ti1": 1.0, "Ti2": 1.25}, "mean_basin_volumes_Å3": {"Ti": 11.8, "Sn": 27.2, "P": 19.2}}, "structure": {"cell": {"a": 8.157, "c": 5.553}, "sites": [["Ti", "4d", "1/3", "2/3", 0], ["Ti", "6g", 0.2486, 0, 0.25], ["Sn", "6g", 0.5997, 0, 0.25], ["P", "2b", 0, 0, 0]], "relaxed_in": "r²SCAN", "starting_structure": "a guess, made by putting other elements into another crystal's structure, and relaxing or resizing it with learned potentials"}, "ground_state": {"method": "r²SCAN", "program": "our DFT code", "energy_above_hull_meV_per_atom": 0, "magnetic_order": "none"}, "run_times": {"this_property": ["Our DFT code, r²SCAN single point with Bader charges (18 atoms, 324 k-points): 51 s on 4 vCPUs (AMD EPYC)."]}}